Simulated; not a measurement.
{"property": "binding of a point defect to a dislocation", "host": "Al", "host_structure": "fcc", "dislocation": "1/2⟨110⟩ 60° dislocation", "burgers_vector": "1/2⟨110⟩, 2.84 Å long", "line": "⟨110⟩", "glide_plane": "{111}", "defect": "interstitial B", "series": ["Interstitials at the 1/2⟨110⟩ 60° dislocation in Al, by defect", "Interstitial B at the dislocations of Al, by dislocation", "Interstitial B at the 1/2⟨110⟩ 60° dislocation in fcc elements, by host"], "definition": "The defect's energy in the perfect crystal less that at its best place found at the core, each over the same cell without it, so that a positive value means attraction. The defect is defined by the atoms added and removed, and may take any shape.", "cell": "A periodic cell of 630 atoms, 8.5 Å long along the line, has two straight dislocations of opposite sign. Each lies 24 Å from the nearest other, and the cell was strained to cancel its mean normal stresses across the line, which leaves shear stresses of up to 0.4 GPa. Like dislocations repeat every 43 Å on a glide plane, which makes a split or spread core narrower than a lone one. One dislocation takes the defect.", "method": "Plane-wave PAW DFT in our DFT code, at 0 K, with no vibrations or spin–orbit coupling. Every run has a cutoff of 330 eV (the middle of its fade, and below the program's default for many elements) and Gaussian smearing of 0.25 eV. PBEsol relaxed the structures, at its own lattice. The values in r²SCAN and RPBE are single points on those, scaled to each one's own volume. Each supercell's energy follows our DFT code's search for lower electronic states, magnetic ones included. The reference is a perfect supercell of 243 atoms with the same length along the line. Forces are under 0.02 eV/Å, with the atoms over 11 Å across the line from the defect held, on a 1×1×2 k-mesh that is shifted by a quarter step. Half-shifted meshes of 2×2×7 and 3×3×7 in the two cells, run from the same moments with no new search, change PBEsol's binding by -0.03 eV, which is added to each method's value. They also decide between places within 0.08 eV.", "search": "At the core the learned potential PET-MAD made 72 relaxations, from unlike hollows and other places and from random leaps. DFT relaxed 4 structures: the lowest of those. The perfect crystal was searched likewise, with 1 in DFT.", "known_errors": "This kind of calculation narrowly missed its check against measurements. r²SCAN gave 9 of 13 bindings within a factor of 1.5 (median error 18%), while H in Al, N in Fe, O in Ta and Ag in Al were 36 to 70% too weak. Differences between like cases had 13 of 16 signs right, but a median error of 53%, where 50% was allowed. That covers only the hosts Al, Fe, Ni, Cu, Ag, Ta and W. In a test with embedded-atom potentials, this cell bound a vacancy 15% more strongly in Al and 26% more strongly in Cu than a cell over twice as wide. In 5 DFT repeats, a line at least half as long again changed the binding by 0.015 eV (3%) on average. In 11 random cases, a search twice as wide and from another seed changed none by over 0.03 eV (3%). On nine bindings in Al, Cu, Mo and W, eight of them in smaller cells, r²SCAN in VASP differed by 0.012 eV (2%) on average, and by at most 0.035 eV (9%). On 27 in Al, Nb and Ta it differed by 0.029 eV (4%) on average, and most for Fe, whose moments differed too: by 0.12 eV (14%) in Ta, and by 0.23 eV in Nb, where our DFT code found no binding. In 58 tests of r²SCAN, PBEsol and RPBE on small cells, these settings gave forces within 0.5% of those at 600 eV with the default cores.", "binding_energy_eV": {"PBEsol": 0.55, "r²SCAN": 0.72, "RPBE": 0.49}, "agreement": "All find attraction. They span 0.23 eV, or 39% of their mean size.", "by_place": {"about": "PBEsol's binding at each unlike place that it relaxed, on the relaxations' mesh, plus the finer meshes' change of the best place's binding. So the other rows can be 0.1 eV off.", "columns": ["x from the core's middle (Å)", "y", "the clean site's volume (% over the crystal's)", "nearest atoms", "binding (eV)"], "rows": [[1.4, 0.5, 2.8, "7 Al at 2.18–2.39 Å", 0.55], [0.9, 2.6, 5.5, "6 Al at 2.11–2.22 Å", 0.37], [-4.2, 2.5, 5.1, "6 Al at 2.13–2.21 Å", 0.34]]}, "structures_in_PBEsol": {"about": "Of the main states. Atoms are given in Å from the guest, with z along the line, and at the core y normal to {111}. The crystal's nearest neighbours are 2.84 Å apart. An interstitial's clean site is the six nearest atoms of the clean cell. A Löwdin charge depends on its basis, and suits only a comparison of the two places.", "clean_core": {"atoms_unlike_the_crystal's_by_common_neighbour_analysis_in_2.84_ang_of_line": {"hcp": 4, "other": 4}}, "at_the_core": {"ang_from_the_core's_middle": 1.5, "side": "on the glide plane", "clean_site's_Voronoi_volume_percent_over_the_crystal's": 2.8, "nearest_atoms": "7 Al at 2.18–2.39 Å", "host_atoms_that_moved_over_0.3_bonds": 0, "Lowdin_charge_e": -0.83, "moment_added_to_the_cell_muB": 0.0, "atoms": ["B 0.00 0.00 0.00", "Al -1.60 0.91 -1.17", "Al 1.70 0.88 1.13", "Al 0.56 -1.66 -1.38", "Al 0.56 -1.59 1.50", "Al -1.23 0.91 1.70", "Al -1.75 -1.52 0.17", "Al 1.47 0.84 -1.69", "Al 0.40 3.09 -0.46", "Al 2.93 -1.50 -0.06", "Al -1.78 -1.53 -2.69", "Al -1.78 -1.47 3.00", "Al 0.48 3.06 2.38", "Al -2.31 3.14 0.51", "Al 1.42 -3.87 0.03", "Al -4.07 0.89 0.36", "Al -1.22 0.86 -3.95", "Al 4.11 0.95 -0.35", "Al -0.98 -3.90 -1.32", "Al 2.88 -1.43 2.78"]}, "in_the_perfect_crystal": {"nearest_atoms": "6 Al at 2.13–2.14 Å", "host_atoms_that_moved_over_0.3_bonds": 0, "Lowdin_charge_e": -1.0, "moment_added_to_the_cell_muB": 0.0, "atoms": ["B 0.00 0.00 0.00", "Al 0.87 1.23 1.50", "Al -0.87 -1.23 -1.50", "Al -0.87 -1.23 1.50", "Al 0.87 1.24 -1.50", "Al 1.74 -1.24 0.00", "Al -1.74 1.24 0.00", "Al -1.66 1.18 2.87", "Al 1.66 -1.17 2.87", "Al 1.66 -1.18 -2.87", "Al -1.66 1.18 -2.88", "Al 0.00 -3.54 0.00", "Al 0.00 3.54 0.00", "Al -3.34 -1.18 0.00", "Al 3.34 1.18 0.00"]}}, "run_times": ["PBEsol relaxation of the host alone in the dipole's cell, with a search for lower electronic states, in our DFT code (630 atoms): 513 s on 32 vCPUs (AMD EPYC).", "a search of a defect's sites and shapes, with the learned potential PET-MAD, 2 runs (243 to 630 atoms): 294 to 404 s each on 16 vCPUs (Intel Xeon).", "PBEsol relaxation of the defect in the dipole's cell, with a search for lower electronic states, in our DFT code, 4 runs (631 atoms): 490 to 739 s each on 32 vCPUs (AMD EPYC).", "PBEsol single point of the host alone in the dipole's cell, on a finer mesh, in our DFT code (630 atoms): 22 s on one H100.", "PBEsol single point of the defect in the dipole's cell, on a finer mesh, in our DFT code (631 atoms): 26 s on one H100.", "r²SCAN single point of the defect in the dipole's cell, with a search for lower electronic states, in our DFT code (631 atoms): 563 s on 32 vCPUs (AMD EPYC).", "r²SCAN single point of the host alone in the dipole's cell, with a search for lower electronic states, in our DFT code (630 atoms): 591 s on 32 vCPUs (AMD EPYC).", "RPBE single point of the defect in the dipole's cell, with a search for lower electronic states, in our DFT code (631 atoms): 527 s on 32 vCPUs (AMD EPYC).", "RPBE single point of the host alone in the dipole's cell, with a search for lower electronic states, in our DFT code (630 atoms): 409 s on 32 vCPUs (AMD EPYC).", "PBEsol relaxation of the host alone in the perfect supercell, with a search for lower electronic states, in our DFT code (243 atoms): 136 s on 8 vCPUs (AMD EPYC).", "PBEsol relaxation of the defect in the perfect supercell, with a search for lower electronic states, in our DFT code (244 atoms): 187 s on 8 vCPUs (AMD EPYC).", "PBEsol single point of the host alone in the perfect supercell, on a finer mesh, in our DFT code (243 atoms): 67 s on 32 vCPUs (AMD EPYC).", "PBEsol single point of the defect in the perfect supercell, on a finer mesh, in our DFT code (244 atoms): 116 s on 32 vCPUs (AMD EPYC).", "r²SCAN single point of the defect in the perfect supercell, with a search for lower electronic states, in our DFT code (244 atoms): 249 s on 8 vCPUs (AMD EPYC).", "r²SCAN single point of the host alone in the perfect supercell, with a search for lower electronic states, in our DFT code (243 atoms): 176 s on 8 vCPUs (AMD EPYC).", "RPBE single point of the defect in the perfect supercell, with a search for lower electronic states, in our DFT code (244 atoms): 183 s on 8 vCPUs (AMD EPYC).", "RPBE single point of the host alone in the perfect supercell, with a search for lower electronic states, in our DFT code (243 atoms): 156 s on 8 vCPUs (AMD EPYC)."]}